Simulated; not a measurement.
{"series": "added HCl, on hydroxylated monoclinic ZrO₂(001), with 7.5 bridging OH per nm²", "what_changes": "the coverage", "about": "These values are gathered from the members' own records, and the series may have further members that aren't given here. A pair of members is compared in the methods that have both. The methods disagree on it if two put it in opposite orders, each by more than any stated margin, and it's otherwise too close to tell if one is within that margin. Signs are counted likewise. A percentage is null where the mean size is within the margin. Agreement between methods doesn't show that they're right.", "quantities": [{"quantity": "the mean energy of HCl(g) → HCl(surface, split or whole), in eV", "methods_and_checks": ["r²SCAN+rVV10, on the lowest structures that a search on learned potentials and DFT's relaxations found. A mean or a change counts from the starting surface. RPBE, rev-vdW-DF2 and HSE06 are single points on the r²SCAN+rVV10 structures and lattice, and of those only rev-vdW-DF2 has dispersion. The cell keeps the untreated lattice, so a modified layer can be strained. Energies have no zero-point, thermal or spin–orbit terms, and none is a barrier. These values haven't been checked against measurements."], "members": [{"member": "0.9 per nm², or 1/4 for each (1×1) cell of the unreconstructed face", "note": "The added atoms lie on the surface, and break none of its back bonds. Still whole: 0 of the 1 HCl.", "r²SCAN+rVV10": -1.59, "RPBE": -0.65, "rev-vdW-DF2": -1.36, "HSE06": -1.2}, {"member": "1.9 per nm², or 1/2 for each (1×1) cell of the unreconstructed face", "note": "The added atoms lie on the surface, and break none of its back bonds. Still whole: 0 of the 2 HCl.", "r²SCAN+rVV10": -1.63, "RPBE": -0.66, "rev-vdW-DF2": -1.39, "HSE06": -1.27}, {"member": "3.7 per nm², or 1 for each (1×1) cell of the unreconstructed face", "note": "The added atoms lie on the surface, and break none of its back bonds. Still whole: 0 of the 4 HCl.", "r²SCAN+rVV10": -1.51, "RPBE": -0.61, "rev-vdW-DF2": -1.27, "HSE06": -1.18}, {"member": "5.6 per nm², or 3/2 for each (1×1) cell of the unreconstructed face", "note": "Back bonds broken in the cell: 4 (4 of them to the starting surface's bridging OH, NHₓ or F). Added atoms that lie beneath a neighbour, other than H on N, O or a halogen: 0. Still whole: 0 of the 6 HCl. New bonds among the surface's own atoms: 2 Zr–O. Formed, and still on the surface: 4 H₂O (4 bonded to an atom of the surface).", "r²SCAN+rVV10": -1.21, "RPBE": -0.48, "rev-vdW-DF2": -1.05, "HSE06": -0.9}, {"member": "7.5 per nm², or 2 for each (1×1) cell of the unreconstructed face", "note": "Back bonds broken in the cell: 4 (4 of them to the starting surface's bridging OH, NHₓ or F). Added atoms that lie beneath a neighbour, other than H on N, O or a halogen: 0. Still whole: 0 of the 8 HCl. Formed, and still on the surface: 2 H₃O⁺.", "r²SCAN+rVV10": -1.04, "RPBE": -0.3, "rev-vdW-DF2": -0.89, "HSE06": -0.74}], "agreement": {"margin": 0.03, "all methods": {"on_each_member's_sign": {"agree": 5, "disagree": 0}, "on_each_pair's_order": {"agree": 8, "disagree": 0, "too_close_to_tell": 2}}, "RPBE against r²SCAN+rVV10": {"on_each_member's_sign": {"agree": 5, "disagree": 0}, "on_each_pair's_order": {"agree": 9, "disagree": 0, "too_close_to_tell": 1}, "mean_difference": 0.856, "mean_absolute_difference_as_percent_of_the_mean_size": 61.3, "mean_absolute_difference_in_changes_between_members_as_percent_of_their_mean_size": 43.6}, "rev-vdW-DF2 against r²SCAN+rVV10": {"on_each_member's_sign": {"agree": 5, "disagree": 0}, "on_each_pair's_order": {"agree": 9, "disagree": 0, "too_close_to_tell": 1}, "mean_difference": 0.204, "mean_absolute_difference_as_percent_of_the_mean_size": 14.6, "mean_absolute_difference_in_changes_between_members_as_percent_of_their_mean_size": 16.7}, "HSE06 against r²SCAN+rVV10": {"on_each_member's_sign": {"agree": 5, "disagree": 0}, "on_each_pair's_order": {"agree": 9, "disagree": 0, "too_close_to_tell": 1}, "mean_difference": 0.338, "mean_absolute_difference_as_percent_of_the_mean_size": 24.2, "mean_absolute_difference_in_changes_between_members_as_percent_of_their_mean_size": 14.7}}}, {"quantity": "the rise of the vacuum level over the slab's inside, in eV", "methods_and_checks": [{"for": ["0.9 per nm², or 1/4 for each (1×1) cell of the unreconstructed face", "1.9 per nm², or 1/2 for each (1×1) cell of the unreconstructed face", "3.7 per nm², or 1 for each (1×1) cell of the unreconstructed face"], "about": "r²SCAN+rVV10, on the lowest structures that a search on learned potentials and DFT's relaxations found. A mean or a change counts from the starting surface. RPBE, rev-vdW-DF2 and HSE06 are single points on the r²SCAN+rVV10 structures and lattice, and of those only rev-vdW-DF2 has dispersion. The cell keeps the untreated lattice, so a modified layer can be strained. Energies have no zero-point, thermal or spin–orbit terms, and none is a barrier. These values haven't been checked against measurements."}, {"for": ["5.6 per nm², or 3/2 for each (1×1) cell of the unreconstructed face", "7.5 per nm², or 2 for each (1×1) cell of the unreconstructed face"], "about": "r²SCAN+rVV10, on the lowest structures that a search on learned potentials and DFT's relaxations found. A mean or a change counts from the starting surface. RPBE, rev-vdW-DF2 and HSE06 are single points on the r²SCAN+rVV10 structures and lattice, and of those only rev-vdW-DF2 has dispersion. The cell keeps the untreated lattice, so a modified layer can be strained. Energies have no zero-point, thermal or spin–orbit terms, and none is a barrier. These values haven't been checked against measurements. A rebuilt layer's shift of levels depends on the structure that its search ended in, which all the methods share. In 76 such layers a second search moved it by a mean 22% (0.24 eV) in r²SCAN+rVV10, and by up to 2 eV, with a change of sign. It moved 78 plain overlayers' shifts by a mean 4%, and seven of those by 0.05 to 0.5 eV."}], "members": [{"member": "0.9 per nm², or 1/4 for each (1×1) cell of the unreconstructed face", "r²SCAN+rVV10": 0.06, "RPBE": 0.09, "rev-vdW-DF2": 0.05, "HSE06": 0.04}, {"member": "1.9 per nm², or 1/2 for each (1×1) cell of the unreconstructed face", "r²SCAN+rVV10": 0.55, "RPBE": 0.57, "rev-vdW-DF2": 0.51, "HSE06": 0.54}, {"member": "3.7 per nm², or 1 for each (1×1) cell of the unreconstructed face", "r²SCAN+rVV10": 1.3, "RPBE": 1.32, "rev-vdW-DF2": 1.22, "HSE06": 1.31}, {"member": "5.6 per nm², or 3/2 for each (1×1) cell of the unreconstructed face", "r²SCAN+rVV10": 1.7, "RPBE": 1.71, "rev-vdW-DF2": 1.6, "HSE06": 1.74}, {"member": "7.5 per nm², or 2 for each (1×1) cell of the unreconstructed face", "r²SCAN+rVV10": 1.25, "RPBE": 1.27, "rev-vdW-DF2": 1.16, "HSE06": 1.27}], "agreement": {"margin": 0.03, "all methods": {"on_each_member's_sign": {"agree": 5, "disagree": 0}, "on_each_pair's_order": {"agree": 10, "disagree": 0}}, "RPBE against r²SCAN+rVV10": {"on_each_member's_sign": {"agree": 5, "disagree": 0}, "on_each_pair's_order": {"agree": 10, "disagree": 0}, "mean_difference": 0.02, "mean_absolute_difference_as_percent_of_the_mean_size": 2.1, "mean_absolute_difference_in_changes_between_members_as_percent_of_their_mean_size": 1.0}, "rev-vdW-DF2 against r²SCAN+rVV10": {"on_each_member's_sign": {"agree": 5, "disagree": 0}, "on_each_pair's_order": {"agree": 10, "disagree": 0}, "mean_difference": -0.064, "mean_absolute_difference_as_percent_of_the_mean_size": 6.6, "mean_absolute_difference_in_changes_between_members_as_percent_of_their_mean_size": 5.7}, "HSE06 against r²SCAN+rVV10": {"on_each_member's_sign": {"agree": 5, "disagree": 0}, "on_each_pair's_order": {"agree": 10, "disagree": 0}, "mean_difference": 0.008, "mean_absolute_difference_as_percent_of_the_mean_size": 2.1, "mean_absolute_difference_in_changes_between_members_as_percent_of_their_mean_size": 3.7}}}, {"quantity": "the energy to take off H₂O(g), in eV", "methods_and_checks": ["r²SCAN+rVV10. Each value is one local removal from the lowest structure that a search found, with ligands from within 5 Å. What stays behind was only relaxed, so a value is an upper bound, and can jump by several eV between members with the atom that was within reach and how well its hole heals. All the methods share those structures, so their agreement doesn't make such a jump a trend in etching. None has been checked against a measurement. RPBE, rev-vdW-DF2 and HSE06 are single points on the r²SCAN+rVV10 structures and lattice, and of those only rev-vdW-DF2 has dispersion. The cell keeps the untreated lattice, so a modified layer can be strained. Energies have no zero-point, thermal or spin–orbit terms, and none is a barrier."], "members": [{"member": "0.9 per nm², or 1/4 for each (1×1) cell of the unreconstructed face", "note": "Bonds cut: 2 Zr–O and 1 O–H. It had 1 of its 2 ligands, and took 1 from other atoms. With the rest in its lowest known form it would be 1.58 eV in r²SCAN+rVV10.", "r²SCAN+rVV10": 1.91, "RPBE": 0.76, "rev-vdW-DF2": 1.61, "HSE06": 1.5}, {"member": "1.9 per nm², or 1/2 for each (1×1) cell of the unreconstructed face", "note": "Bonds cut: 2 Zr–O and 1 O–H. It had 1 of its 2 ligands, and took 1 from other atoms.", "r²SCAN+rVV10": 1.84, "RPBE": 0.51, "rev-vdW-DF2": 1.55, "HSE06": 1.33}, {"member": "3.7 per nm², or 1 for each (1×1) cell of the unreconstructed face", "note": "Bonds cut: 1 O–H and 2 Zr–O. It had 1 of its 2 ligands, and took 1 from other atoms.", "r²SCAN+rVV10": 1.62, "RPBE": 0.36, "rev-vdW-DF2": 1.3, "HSE06": 1.18}, {"member": "5.6 per nm², or 3/2 for each (1×1) cell of the unreconstructed face", "note": "Bonds cut: 2 Zr–O. It had 2 of its 2 ligands already.", "r²SCAN+rVV10": 1.2, "RPBE": 0.7, "rev-vdW-DF2": 1.12, "HSE06": 0.94}, {"member": "7.5 per nm², or 2 for each (1×1) cell of the unreconstructed face", "note": "Bonds cut: 1 O–H. It had 2 of its 2 ligands already.", "r²SCAN+rVV10": 1.33, "RPBE": 0.76, "rev-vdW-DF2": 1.22, "HSE06": 1.13}], "agreement": {"margin": 0.03, "all methods": {"on_each_member's_sign": {"agree": 5, "disagree": 0}, "on_each_pair's_order": {"agree": 5, "disagree": 4, "too_close_to_tell": 1}}, "RPBE against r²SCAN+rVV10": {"on_each_member's_sign": {"agree": 5, "disagree": 0}, "on_each_pair's_order": {"agree": 5, "disagree": 4, "too_close_to_tell": 1}, "mean_difference": -0.962, "mean_absolute_difference_as_percent_of_the_mean_size": 60.9, "mean_absolute_difference_in_changes_between_members_as_percent_of_their_mean_size": 121.8}, "rev-vdW-DF2 against r²SCAN+rVV10": {"on_each_member's_sign": {"agree": 5, "disagree": 0}, "on_each_pair's_order": {"agree": 10, "disagree": 0}, "mean_difference": -0.22, "mean_absolute_difference_as_percent_of_the_mean_size": 13.9, "mean_absolute_difference_in_changes_between_members_as_percent_of_their_mean_size": 34.7}, "HSE06 against r²SCAN+rVV10": {"on_each_member's_sign": {"agree": 5, "disagree": 0}, "on_each_pair's_order": {"agree": 10, "disagree": 0}, "mean_difference": -0.364, "mean_absolute_difference_as_percent_of_the_mean_size": 23.0, "mean_absolute_difference_in_changes_between_members_as_percent_of_their_mean_size": 41.5}}}, {"quantity": "the energy to take off ZrCl₄(g), in eV", "methods_and_checks": ["r²SCAN+rVV10. Each value is one local removal from the lowest structure that a search found, with ligands from within 5 Å. What stays behind was only relaxed, so a value is an upper bound, and can jump by several eV between members with the atom that was within reach and how well its hole heals. All the methods share those structures, so their agreement doesn't make such a jump a trend in etching. None has been checked against a measurement. RPBE, rev-vdW-DF2 and HSE06 are single points on the r²SCAN+rVV10 structures and lattice, and of those only rev-vdW-DF2 has dispersion. The cell keeps the untreated lattice, so a modified layer can be strained. Energies have no zero-point, thermal or spin–orbit terms, and none is a barrier."], "members": [{"member": "5.6 per nm², or 3/2 for each (1×1) cell of the unreconstructed face", "note": "Bonds cut: 5 Zr–O and 4 Zr–Cl. It had 2 of its 4 ligands, and took 2 from other atoms.", "r²SCAN+rVV10": 5.41, "RPBE": 1.36, "rev-vdW-DF2": 4.62, "HSE06": 3.57}, {"member": "7.5 per nm², or 2 for each (1×1) cell of the unreconstructed face", "note": "Bonds cut: 2 Zr–Cl and 5 Zr–O. It had 2 of its 4 ligands, and took 2 from other atoms.", "r²SCAN+rVV10": 3.2, "RPBE": -0.45, "rev-vdW-DF2": 2.6, "HSE06": 1.6}], "agreement": {"margin": 0.03, "all methods": {"on_each_member's_sign": {"agree": 1, "disagree": 1}, "on_each_pair's_order": {"agree": 1, "disagree": 0}}, "RPBE against r²SCAN+rVV10": {"on_each_member's_sign": {"agree": 1, "disagree": 1}, "on_each_pair's_order": {"agree": 1, "disagree": 0}, "mean_difference": -3.85, "mean_absolute_difference_as_percent_of_the_mean_size": 89.4, "mean_absolute_difference_in_changes_between_members_as_percent_of_their_mean_size": 18.1}, "rev-vdW-DF2 against r²SCAN+rVV10": {"on_each_member's_sign": {"agree": 2, "disagree": 0}, "on_each_pair's_order": {"agree": 1, "disagree": 0}, "mean_difference": -0.695, "mean_absolute_difference_as_percent_of_the_mean_size": 16.1, "mean_absolute_difference_in_changes_between_members_as_percent_of_their_mean_size": 8.6}, "HSE06 against r²SCAN+rVV10": {"on_each_member's_sign": {"agree": 2, "disagree": 0}, "on_each_pair's_order": {"agree": 1, "disagree": 0}, "mean_difference": -1.72, "mean_absolute_difference_as_percent_of_the_mean_size": 40.0, "mean_absolute_difference_in_changes_between_members_as_percent_of_their_mean_size": 10.9}}}]}